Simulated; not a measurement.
{"film": "amorphous InGaZnO₄", "defect": "one F in place of an O", "series": "F atoms in place of O in amorphous InGaZnO₄, from site to site", "method": "Plane-wave PAW DFT in our DFT code, at the one k-point (¼, ¼, ¼) and at the film's own fixed lattice. r²SCAN found the structures, with the middle of a smooth cutoff at 330 eV in the searches and then at 540 eV. HSE06, DD-PBE0 and HISS are single points at those structures, at 510 eV. DD-PBE0 has 1/ε∞ = 0.276 of exact exchange, by the film's calculated ε∞, and HISS is a double range-separated hybrid. An even number of electrons was relaxed without spin, and then tested for a lower magnetic state in r²SCAN, but not in the hybrids. \"HSE06, relaxed\" is no single point, but has each structure converged again in HSE06. At each charge DFT relaxed starting structures about the site. Where a first round of those gave a form of the wanted sort, with an even number of electrons, a learned potential proposed more. The lowest form of that sort was taken, which needn't be the lowest in the cell. Where hops were searched, it then settled, step by step, into any lower minimum that it reaches with its charge kept, either over less than 0.2 eV or, if that minimum is no hop away, by a way no higher than its lowest hop. The film wasn't annealed about it. At +1 it's the ion F⁻ at the chosen O's site, or within 2.5 Å of it. At −1, r²SCAN searched for a form that traps two further electrons on metals, of which one lies within 4.2 Å of that site or of the ion. Where there is none, or the level (+1/−1) lies over the conduction edge, it's a shallow donor as far as this search shows, and any such trap is at most metastable. Its starts had the ion at or beside its site, so that form and level are for an ion that has had no time to diffuse away. Parting into a neutral vacancy and a distant ion is often lower, and is estimated apart, where both were calculated. That adds the vacancy's formation energy to that of the added ion that is its cell's lowest in r²SCAN, with no interaction or barrier. Charge 0 wasn't searched, since all three traps of one electron that we tested gave it to the band in a larger cell. A hop moves the defect by over 1.5 Å, or changes which anions are bonded to each other. It keeps its charge all the way, and in r²SCAN has a barrier back of at least 0.15 eV. Ways on which the charge leaves for a band weren't aimed at, and don't count. A move of under 2.5 Å counts only if the ion both loses a metal and gains one. Changing places with an O was hardly searched. A hop may only cross the void that it's in, and leaving that can take several times as much, so the lowest doesn't show how mobile it is. Its hops were aimed at places between the film's atoms. Most leave its own site vacant, though an O may move in. Those by way of a second vacancy, which may be far lower, weren't searched. A hop's barrier is r²SCAN's highest saddle over the start, with no zero-point energy or correction for images. Where it has several, those within 0.1 eV of that one were tested too, and some lower ones, as where its prefactor is large. Its rate adds the waiting time over any of them that lengthens the wait by a quarter or more in some method. An untested one may still be the slowest. A rate is along that one way, and counts no time in any minimum but the start. A hop's end may fall further. A single hop may be undone, so these aren't the activation energies of diffusion. Climbing-image nudged elastic bands (NEBs) ran towards the likeliest neighbouring minima. A saddle was sought at each hump, and any that converged was relaxed down both sides, until saddles, or NEBs with no hump, joined the two ends, or a few rounds had run. The lowest hops found are given, with each sort of end in turn. Rates are from harmonic transition-state theory with quantum modes and no thermal expansion, times Skodje and Truhlar's tunnelling factor for a parabolic barrier. A prefactor is one saddle's rate divided by exp(−barrier/kT), so it includes the zero-point energy, which the barrier leaves out. Every method's rate has r²SCAN's prefactor, in which any other mode within 15 cm⁻¹ of zero counts as 15. The modes are the whole cell's, at the lower cutoff. Structures and charges are r²SCAN's. A way that was still unjoined after a few rounds of NEBs was dropped, unless those put it under every joined hop, in which case more were run. In, Ga and Zn count as bonded to O, F or N within 2.65, 2.35 and 2.5 Å, and to Cl within 0.35 more. Two anions are bonded within 2.1 Å, or 2.3 with Cl. A metal's count of O leaves out an added O₂. Its bond to O is broken or made if it passes that length by 0.15 Å on both sides.", "film's_making": "The film is modelled by 8 cubic, periodic and stoichiometric cells of 168 atoms, with no surface and no hydrogen of their own. A learned potential cooled each from a melt, at 10 K/ps from 1,900 to 700 K, at no pressure. r²SCAN relaxed the cells to zero pressure, though a cube keeps a shear stress of about 1 GPa, and aged them: it put a vacancy (neutral, and +2) or a proton at each O, or a hydride beside each metal atom, relaxed, undid that and relaxed again, and kept any form that was over 0.04 eV lower with no O–O or metal–metal bond. A wider search can still find lower ones. A sputtered or ALD film isn't made so, and its structure may differ.", "known_errors": "At 14 sites of seven such defects in two compositions, r²SCAN's search was repeated with about twice the starts and paths. Two, of F and Cl in an O's place, found lower starts and hadn't ended. Of the others' 14 lowest barriers, eight stayed within 0.05 eV, and six fell, by 3 to 23%, so a lower hop is often missed. Converged again in cells four times as large, in r²SCAN at the lower cutoff, 13 barriers moved by 0.06 eV (root mean square; 4% of their mean), and one of them by about 20%. Another, which moves 26 atoms, didn't converge there. At the same structures, 94 r²SCAN barriers, none of them O₂'s, differed in VASP by 0.05 eV (root mean square; 4% of their mean), and the oxide ion's by 9%. Against the RPA at the same structures, 131 barriers of F, Cl, N₂ and the oxide ion differed by 8% in r²SCAN, 4% in HSE06, 5% in DD-PBE0 and 14% in HISS (root mean squares, over their mean of 1.3 eV). These defects' prefactors weren't tested, and nor was the harmonic approximation.", "lab_check": "We know of no measured barrier or rate that is surely this defect's, so these values are unchecked.", "cell": {"atoms": "In24 Ga24 Zn24 O96", "side_Å": 12.96, "film's_density_g/cm³": 5.84}, "site": "cell 4, site 130 (Ga2Zn), an O that was chosen at random, apart from its cell's others", "charges": [{"charge": "+1", "start": {"it_is": "a fluoride ion", "its_anions": [{"atom": "F", "its_metals_(and_how_many_O_each_has)": "Ga at 1.96 Å (4 O), Zn at 1.96 Å (4 O)", "Bader_charge_e": -0.8}]}, "search": "18 relaxations at neighbouring places, 10 NEBs and 10 saddles, some of which may be the same", "hops": [{"hop": "F moves to another place", "its_move_Å": 4.51, "its_metals": {"kept": "none", "lost": "GaZn", "gained": "Zn3"}, "from_its_site_at_the_start_and_the_end_Å": [0.7, 4.0], "an_O_ends_within_1_Å_of_where_it_was": false, "saddles_on_the_way": 1, "film's_change": {"furthest_move": "F by 4.51 Å", "move_over_0.5_Å": "1 F and 1 O", "bonds_broken": "1 In–O and 1 Zn–O", "bonds_made": "1 Zn–O"}, "saddle": {"its_unstable_mode_moves_most": "F", "its_anions": [{"atom": "F", "its_metals_(and_how_many_O_each_has)": "Zn at 2.11 Å (4 O), Ga at 2.24 Å (4 O)", "Bader_charge_e": -0.82}], "atoms_within_3.5_Å_of_the_moving_F_xyz": "F 0.00 0.00 0.00; Zn -1.75 -1.05 -0.54; Ga 2.22 -0.19 -0.15; O -2.45 0.39 0.65; Ga 0.84 2.28 0.83; O 1.90 1.64 -0.56; O 1.70 -1.79 -0.87; O 0.16 1.39 2.27; Zn -1.27 0.10 2.48; O -1.17 -1.00 -2.37; Ga -2.09 2.04 -0.13; O 2.68 -0.13 1.64; In 0.86 -1.40 -2.80; O -0.75 3.24 0.39; O -2.25 1.70 -1.94", "imaginary_wavenumber_cm⁻¹": 58}, "end": {"it_is": "a fluoride ion", "its_anions": [{"atom": "F", "its_metals_(and_how_many_O_each_has)": "Zn at 2.06 Å (4 O), Zn at 2.09 Å (4 O), Zn at 2.19 Å (4 O)", "Bader_charge_e": -0.8}]}, "end_over_the_start_eV": {"r²SCAN": 0.72, "HSE06": 0.7, "DD-PBE0": 0.69, "HISS": 0.67, "HSE06, relaxed": 0.7}, "barrier_eV": {"r²SCAN": 1.1, "HSE06": 1.13, "DD-PBE0": 1.15, "HISS": 1.2, "HSE06, relaxed": 1.13}, "barrier's_range_across_methods": {"eV": 0.1, "percent_of_their_mean": 9}, "zero-point_change_eV": -0.04, "rates": {"100 °C": {"prefactor_THz": 60.0, "log10_of_the_rate_per_second": {"r²SCAN": -1.1, "HSE06": -1.5, "DD-PBE0": -1.7, "HISS": -2.4, "HSE06, relaxed": -1.5}, "range_in_decades": 1.3}, "250 °C": {"prefactor_THz": 55.0, "log10_of_the_rate_per_second": {"r²SCAN": 3.2, "HSE06": 2.8, "DD-PBE0": 2.7, "HISS": 2.2, "HSE06, relaxed": 2.9}, "range_in_decades": 0.9}, "400 °C": {"prefactor_THz": 54.0, "log10_of_the_rate_per_second": {"r²SCAN": 5.5, "HSE06": 5.2, "DD-PBE0": 5.1, "HISS": 4.8, "HSE06, relaxed": 5.3}, "range_in_decades": 0.7}}}], "barriers_of_the_other_hops_that_were_found,_in_r²SCAN_at_the_lower_cutoff_eV": [1.86, 1.99, 2.15, 2.36]}], "note_on_the_runs": "A run of rough relaxations has up to four, with the time of all and the steps of the longest.", "run_times": ["rough r²SCAN relaxations of a search, in our DFT code, 5 runs (168 atoms): 507 to 1,512 s each on 4 vCPUs (AMD EPYC, Intel Xeon).", "rough r²SCAN bands, with their saddles and descents, in our DFT code, 10 runs (168 atoms): 854 to 7,401 s each on 4 vCPUs (AMD EPYC, Intel Xeon).", "r²SCAN saddle search and single point, in our DFT code (168 atoms): 310 s on 8 vCPUs (AMD EPYC).", "single points in HSE06, DD-PBE0, HISS, with the search for lower states, in our DFT code, 2 runs (168 atoms): 44 to 63 s each on one H100.", "HSE06 saddle search and single point, in our DFT code (168 atoms): 34 s on one H100.", "r²SCAN relaxation and single point, in our DFT code (168 atoms): 253 s on 8 vCPUs (AMD EPYC).", "HSE06 relaxation and single point, in our DFT code (168 atoms): 28 s on one H100.", "the whole cell's rough r²SCAN force constants, by finite differences, in our DFT code, 2 runs (168 atoms): 215 to 239 s each on one H100."]}